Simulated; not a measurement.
{"series": "Adsorption of the compounds SiX4 on bare rutile SnO₂(110)", "what_changes": "the ligands", "about": "These values are gathered from the members' own records, and the series may have further members that aren't given here. A pair of members is compared in the methods that have both. The methods disagree on it if two put it in opposite orders, each by more than any stated margin, and it's otherwise too close to tell if one is within that margin. Signs are counted likewise. A percentage is null where the mean size is within the margin. Agreement between methods doesn't show that they're right.", "quantities": [{"quantity": "adsorption energy, in eV", "methods_and_checks": ["Plane-wave PAW DFT, with one adsorbate in a periodic slab's cell. A learned potential proposed the poses, r²SCAN+rVV10 relaxed the best, and the other functionals took its lowest structure, which they relaxed again on metals and left as it was elsewhere, so another form may be lower in them. Each value is for the lowest structure found in which the adsorbate stays whole, counted from the clean slab and the free adsorbate, and is negative for binding. A member that reacted in every start, or in effect in its lowest structure, is missing. Reactions weren't searched for and no barrier was calculated, so a member with no remark on a lower product may be only metastable too. Members can also differ in their cell, as each one's coverage shows, and unlike surfaces in their slab's thickness and in how fully they're ended."], "members": [{"member": "SiH4", "note": "0.8 per nm²; H partly bonded to the surface's Sn at 2.08 Å; the search also met a lower product of a reaction, at -2.98 eV in r²SCAN+rVV10; that product may have a partly filled band, so its energy may depend more than usual on the coverage; its class is unchecked against measurements; its own record has a doubt", "r²SCAN+rVV10": -0.63, "rev-vdW-DF2": -0.51, "RPBE-D3": -0.42, "HSE06-D3": -0.68, "ωB97M-V": -0.65}, {"member": "SiF4", "note": "0.8 per nm²; Si bonded to the surface's O at 1.83 Å; the search also met a lower product of a reaction, at -2.25 eV in r²SCAN+rVV10; its class is unchecked against measurements", "r²SCAN+rVV10": -0.98, "rev-vdW-DF2": -0.6, "RPBE-D3": -0.32, "HSE06-D3": -0.9, "ωB97M-V": -1.0}, {"member": "SiCl4", "note": "0.8 per nm²; Cl partly bonded to the surface's Sn at 2.91 Å; the search also met a lower product of a reaction, at -2.90 eV in r²SCAN+rVV10; its class is unchecked against measurements", "r²SCAN+rVV10": -0.92, "rev-vdW-DF2": -0.7, "RPBE-D3": -0.58, "HSE06-D3": -1.03, "ωB97M-V": -1.01}, {"member": "SiMe4", "note": "0.8 per nm²; C partly bonded to the surface's Sn at 2.83 Å; its class is unchecked against measurements; its own record has a doubt", "r²SCAN+rVV10": -1.17, "rev-vdW-DF2": -0.9, "RPBE-D3": -0.81, "HSE06-D3": -1.25, "ωB97M-V": -1.24}, {"member": "Si(OEt)4", "note": "0.8 per nm²; O bonded to the surface's Sn at 2.27 Å; the search also met a lower product of a reaction, at -3.68 eV in r²SCAN+rVV10; its class is unchecked against measurements", "r²SCAN+rVV10": -2.75, "rev-vdW-DF2": -2.23, "RPBE-D3": -2.0, "HSE06-D3": -2.78, "ωB97M-V": -2.99}], "agreement": {"margin": 0.05, "all methods": {"on_each_member's_sign": {"agree": 5, "disagree": 0}, "on_each_pair's_order": {"agree": 8, "disagree": 2}}, "rev-vdW-DF2 against r²SCAN+rVV10": {"on_each_member's_sign": {"agree": 5, "disagree": 0}, "on_each_pair's_order": {"agree": 9, "disagree": 1}, "mean_difference": 0.302, "mean_absolute_difference_as_percent_of_the_mean_size": 23.4, "mean_absolute_difference_in_changes_between_members_as_percent_of_their_mean_size": 21.4}, "RPBE-D3 against r²SCAN+rVV10": {"on_each_member's_sign": {"agree": 5, "disagree": 0}, "on_each_pair's_order": {"agree": 8, "disagree": 2}, "mean_difference": 0.464, "mean_absolute_difference_as_percent_of_the_mean_size": 36.0, "mean_absolute_difference_in_changes_between_members_as_percent_of_their_mean_size": 31.2}, "HSE06-D3 against r²SCAN+rVV10": {"on_each_member's_sign": {"agree": 5, "disagree": 0}, "on_each_pair's_order": {"agree": 9, "disagree": 1}, "mean_difference": -0.038, "mean_absolute_difference_as_percent_of_the_mean_size": 5.4, "mean_absolute_difference_in_changes_between_members_as_percent_of_their_mean_size": 9.6}, "ωB97M-V against r²SCAN+rVV10": {"on_each_member's_sign": {"agree": 5, "disagree": 0}, "on_each_pair's_order": {"agree": 9, "disagree": 0, "too_close_to_tell": 1}, "mean_difference": -0.088, "mean_absolute_difference_as_percent_of_the_mean_size": 6.8, "mean_absolute_difference_in_changes_between_members_as_percent_of_their_mean_size": 11.4}}}]}